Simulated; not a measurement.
{"material": "amorphous Al₅₇Si₃₅Ti₈ oxide", "family": "silicate, aluminate and oxynitride glasses", "design": {"Al": 57, "Mg": 0, "Sr": 0, "La": 0, "Y": 0, "Sc": 0, "Ta": 0, "Ti": 8, "nitrogen": 0}, "nominal_atomic_percent": {"Al": 20.99, "Si": 12.89, "Ti": 2.95, "O": 63.17}, "method": "One small cell of this glass, which a learned potential quenched from the melt. r²SCAN in the DFT code relaxed the atoms without spin, in a cell whose volume the potential had set, and HSE06 was run on the result. A gap lies between a cell's highest filled and lowest empty levels at Γ, so tail and defect states count. The formation energy is from the elements' crystals and O₂ and N₂ molecules, with no correction. The quench is many orders of magnitude faster than any real melt's, and the glass has no hydrogen or pores, so a deposited film may be denser or lighter. This composition may crystallise or unmix when it is really melted.", "check_against_measurements": "None of these values has been checked against measurements.", "atoms_in_the_cell": {"Al": 16, "O": 48, "Si": 10, "Ti": 2}, "shows_crystalline_order": false, "formation_energy_ev_per_atom": -3.031, "r2scan_gap_ev": 3.645, "hse06_gap_ev": 5.038, "relaxation": {"converged": true, "steps": 5, "energy_change_ev": -0.096, "largest_force_left_ev_per_angstrom": 0.062}, "structure_from_the_learned_potential": {"cubic_cell_side_angstrom": 9.992, "positions_angstrom": {"Al": [[5.142, 3.711, 1.328], [0.231, 4.339, 8.321], [8.113, 8.492, 7.04], [2.449, 5.51, 6.028], [2.478, 8.319, 5.516], [5.768, 8.005, 5.082], [9.001, 1.478, 2.732], [0.333, 0.254, 5.566], [6.992, 6.239, 2.366], [9.208, 1.337, 8.168], [0.883, 3.522, 5.46], [7.446, 3.324, 6.876], [2.337, 6.504, 2.797], [4.091, 0.617, 0.563], [8.328, 6.033, 4.914], [4.287, 3.853, 8.321]], "O": [[8.591, 5.801, 3.048], [5.019, 4.113, 4.793], [2.602, 6.715, 4.595], [7.584, 1.264, 1.8], [5.325, 6.916, 6.332], [5.934, 3.795, 7.665], [8.774, 7.315, 5.967], [8.704, 0.558, 4.317], [1.406, 9.35, 4.403], [2.587, 6.4, 9.411], [9.835, 4.765, 4.746], [6.877, 9.202, 5.848], [9.204, 9.951, 7.004], [1.987, 9.645, 6.719], [4.416, 4.645, 9.914], [7.103, 7.499, 1.181], [9.468, 3.15, 2.777], [3.791, 6.321, 1.826], [3.807, 4.95, 7.038], [1.043, 8.497, 8.886], [1.153, 5.281, 2.469], [0.557, 1.919, 5.661], [5.873, 9.68, 0.296], [6.644, 6.916, 4.016], [0.101, 6.037, 8.64], [0.283, 0.518, 2.063], [2.563, 1.551, 0.853], [2.031, 7.062, 6.926], [2.465, 3.983, 4.763], [1.245, 4.443, 6.894], [7.442, 4.815, 5.904], [3.761, 1.686, 4.539], [0.988, 1.098, 8.724], [7.801, 1.18, 9.171], [5.04, 7.249, 9.599], [3.846, 0.058, 2.401], [7.315, 8.236, 8.559], [6.4, 4.739, 1.8], [3.177, 2.579, 8.541], [4.197, 8.979, 4.829], [6.055, 0.546, 3.904], [3.355, 9.801, 9.13], [0.92, 3.482, 9.668], [3.954, 3.345, 2.526], [5.419, 2.041, 0.517], [1.744, 8.02, 2.101], [7.155, 1.858, 6.032], [8.963, 3.125, 7.783]], "Si": [[1.961, 9.725, 8.353], [1.39, 6.966, 8.479], [9.81, 4.679, 3.068], [3.808, 3.288, 4.105], [7.234, 0.619, 5.047], [3.956, 6.233, 0.24], [1.955, 2.283, 9.554], [6.41, 8.098, 9.869], [6.826, 1.088, 0.433], [4.445, 0.366, 3.903]], "Ti": [[1.754, 9.694, 2.532], [5.535, 5.153, 6.198]]}}, "structure_relaxed_by_dft": {"cubic_cell_side_angstrom": 9.992, "positions_angstrom": {"Al": [[5.142, 3.737, 1.333], [0.247, 4.341, 8.353], [8.12, 8.475, 7.048], [2.456, 5.515, 6.027], [2.481, 8.318, 5.513], [5.77, 7.998, 5.082], [8.992, 1.473, 2.708], [0.332, 0.249, 5.55], [7.007, 6.236, 2.377], [9.21, 1.348, 8.134], [0.901, 3.508, 5.508], [7.444, 3.338, 6.899], [2.312, 6.521, 2.771], [4.093, 0.624, 0.569], [8.338, 6.024, 4.933], [4.285, 3.843, 8.317]], "O": [[8.594, 5.776, 3.089], [5.011, 4.162, 4.723], [2.586, 6.723, 4.576], [7.579, 1.294, 1.757], [5.297, 6.908, 6.321], [5.924, 3.798, 7.659], [8.805, 7.312, 5.98], [8.703, 0.568, 4.309], [1.415, 9.361, 4.387], [2.569, 6.386, 9.41], [9.849, 4.746, 4.784], [6.887, 9.202, 5.851], [9.208, 9.94, 6.99], [2.013, 9.644, 6.714], [4.412, 4.653, 9.911], [7.1, 7.512, 1.201], [9.485, 3.135, 2.795], [3.777, 6.33, 1.822], [3.826, 4.92, 7.011], [1.046, 8.491, 8.866], [1.144, 5.277, 2.48], [0.574, 1.905, 5.708], [5.875, 9.69, 0.285], [6.644, 6.901, 4.033], [0.085, 6.04, 8.637], [0.244, 0.461, 2.063], [2.511, 1.481, 0.888], [2.025, 7.053, 6.919], [2.462, 3.984, 4.759], [1.283, 4.432, 6.932], [7.427, 4.83, 5.936], [3.758, 1.698, 4.517], [0.989, 1.086, 8.72], [7.779, 1.212, 9.123], [5.04, 7.25, 9.604], [3.889, 0.063, 2.391], [7.321, 8.22, 8.566], [6.411, 4.735, 1.812], [3.173, 2.573, 8.6], [4.214, 8.988, 4.81], [6.067, 0.583, 3.921], [3.354, 9.796, 9.14], [0.899, 3.46, 9.708], [3.934, 3.344, 2.502], [5.405, 2.052, 0.504], [1.745, 8.059, 2.067], [7.18, 1.874, 6.032], [8.981, 3.141, 7.775]], "Si": [[1.968, 9.716, 8.343], [1.382, 6.959, 8.473], [9.816, 4.665, 3.109], [3.795, 3.3, 4.081], [7.246, 0.625, 5.061], [3.946, 6.236, 0.235], [1.935, 2.264, 9.587], [6.409, 8.093, 9.88], [6.811, 1.103, 0.4], [4.465, 0.383, 3.89]], "Ti": [[1.747, 9.72, 2.508], [5.527, 5.149, 6.156]]}}, "run_times": ["a learned potential's quench at 7 K/ps in LAMMPS, 4 melts to a run, 4 runs (399 to 402 atoms): 3,644 to 6,114 s each on 4 vCPUs (AMD EPYC).", "a learned potential's quench of 6 small cells in LAMMPS (79 atoms): 230 s on 4 vCPUs (AMD EPYC).", "r²SCAN relaxation, 6 runs (76 to 84 atoms): 15 to 84 s each on 16 vCPUs (AMD EPYC, Intel Xeon).", "r²SCAN single point, 6 runs (76 to 84 atoms): 7 to 9 s each on 16 vCPUs (AMD EPYC, Intel Xeon).", "HSE06 single point, 6 runs (76 to 84 atoms): 18 to 36 s each on 16 vCPUs (Intel Xeon)."]}